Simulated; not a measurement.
{"property": "wetting of a surface by a metal: the energies of its first pseudomorphic layers", "metal": "Al", "substrate": "Ir(111)", "series": ["Whole layers on Ir(111), by the metal", "Whole layers of Al, by the substrate"], "slab": "The slab was cut from the bulk crystal, and its lowest 2 atoms are held. Its cell has 8 atoms.", "method": "Plane-wave PAW DFT, with a dipole correction, a 18×18 k-mesh and 0.15 eV of Gaussian smearing, from which the energies are extrapolated to none. r²SCAN+rVV10 (cutoff 570 eV) chose the structures. PBEsol (420 eV), rev-vdW-DF2 (420 eV) and RPBE (420 eV) relaxed those again wherever they give a value, with no wider search. Each of these has its own lattice constant. In the DFT code each final energy had a search for lower electronic states with collinear spins, which doesn't try every magnetic order. There is no spin–orbit, zero-point or thermal term, and no vibrations were calculated. The free atom is in each method's lowest state, which needn't be the real atom's.", "search": "Each layer has one atom in the face's smallest cell. It was relaxed from each deep hollow of the best stack so far. Each method then relaxed the best again from a shifted start with no symmetry, while the other places may be saddles. The buried layer began as the first, with its atom and the substrate's top one swapped. The face's smallest cell allows nothing with a longer period, such as a slightly denser or looser layer, a dislocation, a ripple, or an alloy or antiferromagnetic order within a layer, any of which could lie lower. The clean face is unreconstructed too, which favours wetting where the real one reconstructs.", "definitions": "A layer's energy is the best stack's with it less the best without it, for each atom, over the unstrained bulk metal. If the first is negative, a whole layer is lower than large islands on this bare surface, so the metal wets it in equilibrium. If it's positive, this pseudomorphic layer alone doesn't wet.", "known_errors": "This method missed our own mark against measurements. In r²SCAN+rVV10 the first layer's sign gave the observed growth in 29 of 35 pairs, and wrongly said 'wets' in 1 and 'does not wet' in 5, while guessing that metals alone are wetted gets 29. Most of the latter misses are cobalt's. Real growth needn't be in equilibrium, and no nitride or carbide was among those pairs. On twelve of their own faces, metals' layers, which should be zero, were within 0.04 eV of it (about 1% of their cohesive energies). The smallest cell can hold a layer that isn't stable. Growing a stack layer by layer can miss a lower one. ", "layers'_energies_over_the_bulk_metal_eV": {"layer 1": {"r²SCAN+rVV10": -1.08, "PBEsol": -0.99, "rev-vdW-DF2": -1.0, "RPBE": -0.88}, "layer 2": {"r²SCAN+rVV10": -0.24, "PBEsol": -0.19, "rev-vdW-DF2": -0.21, "RPBE": -0.2}, "layer 3": {"r²SCAN+rVV10": 0.13, "PBEsol": 0.12, "rev-vdW-DF2": 0.11, "RPBE": 0.11}}, "agreement_on_the_sign": {"layer 1": "all 4 methods agree", "layer 2": "all 4 methods agree", "layer 3": "all 4 methods agree"}, "first_layer's_change_of_the_surface_energy_J_per_m2": {"r²SCAN+rVV10": -2.72, "PBEsol": -2.5, "rev-vdW-DF2": -2.47, "RPBE": -2.15}, "first_layer's_binding_against_free_atoms_eV": {"r²SCAN+rVV10": 4.82, "PBEsol": 4.8, "rev-vdW-DF2": 4.34, "RPBE": 4.04}, "first_layer_buried_under_the_substrate's_top_layer_over_lying_on_it_eV": {"r²SCAN+rVV10": -0.72, "PBEsol": -0.64, "rev-vdW-DF2": -0.66, "RPBE": -0.78}, "free_atom's_unpaired_electrons": {"r²SCAN+rVV10": 1.0, "PBEsol": 1.0, "rev-vdW-DF2": 1.0, "RPBE": 1.0}, "bulk_metal_cohesive_energy_eV": {"r²SCAN+rVV10": 3.74, "PBEsol": 3.81, "rev-vdW-DF2": 3.35, "RPBE": 3.16}, "in_r²SCAN+rVV10": {"surface_cell_ang": [[2.711, 0.0], [1.356, 2.348]], "bulk_metal": "fcc, with a = 3.990 Å", "principal_strains_of_the_layers_percent": {"against its own fcc (111)": [-3.9, -3.9]}, "clean_slab": {"work_function_eV": 5.63}, "with 1 layer": {"neighbours_beneath_from_the_first_layer_up": ["3 Ir at 2.61 Å, and straight above Ir at a depth of 4.35 Å"], "top_layer's_other_places_over_this_one_eV": {"3 Ir at 2.63 Å, and straight above Ir at a depth of 6.56 Å": 0.05}, "bader_charges_from_the_first_layer_up_e": [1.13], "Hirshfeld_moments_from_the_first_layer_up_muB": [0.0], "work_function_eV": 4.55, "atoms_ang": ["Ir 1.356 0.783 2.000", "Ir 2.711 1.565 4.214", "Ir -0.001 -0.001 6.407", "Ir 1.354 0.782 8.630", "Ir 2.708 1.564 10.844", "Ir -0.003 -0.002 13.056", "Ir 1.352 0.780 15.249", "Ir 2.707 1.563 17.510", "Al 5.418 3.128 19.600"]}, "with 2 layers": {"neighbours_beneath_from_the_first_layer_up": ["3 Ir at 2.55 Å, and straight above Ir at a depth of 4.27 Å", "3 Al at 2.81 Å, and straight above Ir at a depth of 8.81 Å"], "top_layer's_other_places_over_this_one_eV": {"3 Al at 2.83 Å, and straight above Ir at a depth of 4.37 Å": 0.15}, "bader_charges_from_the_first_layer_up_e": [1.37, -0.11], "Hirshfeld_moments_from_the_first_layer_up_muB": [0.0, 0.0], "work_function_eV": 3.84, "atoms_ang": ["Ir 1.356 0.783 2.000", "Ir 2.711 1.565 4.214", "Ir 0.001 0.001 6.407", "Ir 1.358 0.785 8.628", "Ir 2.715 1.569 10.844", "Ir 0.004 0.004 13.056", "Ir 1.361 0.788 15.254", "Ir 2.717 1.571 17.519", "Al 5.427 3.136 19.528", "Al 8.137 4.700 21.862"]}, "with 3 layers": {"neighbours_beneath_from_the_first_layer_up": ["3 Ir at 2.55 Å, and straight above Ir at a depth of 4.28 Å", "3 Al at 2.80 Å, and straight above Ir at a depth of 8.80 Å", "3 Al at 2.85 Å, and straight above Ir at a depth of 6.72 Å"], "top_layer's_other_places_over_this_one_eV": {"3 Al at 2.87 Å, and straight above Al at a depth of 4.74 Å": 0.0}, "bader_charges_from_the_first_layer_up_e": [1.37, -0.16, 0.05], "Hirshfeld_moments_from_the_first_layer_up_muB": [0.0, 0.0, 0.0], "work_function_eV": 4.07, "atoms_ang": ["Ir 1.356 0.783 2.000", "Ir 2.711 1.565 4.214", "Ir 0.000 0.000 6.408", "Ir 1.354 0.782 8.629", "Ir 2.710 1.564 10.844", "Ir -0.002 -0.001 13.058", "Ir 1.353 0.781 15.254", "Ir 2.709 1.564 17.521", "Al 5.420 3.129 19.538", "Al 8.132 4.696 21.858", "Al 10.843 6.261 24.238"]}, "with the buried layer": {"top_atoms_ang": ["Ir -0.009 -0.005 13.046", "Ir 1.345 0.776 15.312", "Al 2.698 1.558 17.347", "Ir 4.051 2.339 19.288"]}}, "run_times": ["r²SCAN+rVV10 relaxation of a bulk metal in the DFT code, 2 runs (1 atoms): 8 to 12 s each on 8 vCPUs (AMD EPYC).", "r²SCAN+rVV10 relaxation of a clean slab (8 atoms): 131 s on 16 vCPUs (AMD EPYC).", "r²SCAN+rVV10 relaxation of whole layers, with the search for lower states, in the DFT code, 8 runs (9 to 11 atoms): 271 to 451 s each on 8 vCPUs (AMD EPYC).", "r²SCAN+rVV10 relaxation of whole layers from a shifted start, with no symmetry, in the DFT code, 4 runs (9 to 11 atoms): 62 to 93 s each on 8 vCPUs (AMD EPYC).", "PBEsol relaxation of a bulk metal in the DFT code, 2 runs (1 atoms): 5 to 8 s each on 8 vCPUs (AMD EPYC).", "PBEsol relaxation of a clean slab (8 atoms): 6 s on 16 vCPUs (AMD EPYC).", "PBEsol relaxation of whole layers, with the search for lower states, in the DFT code, 4 runs (9 to 11 atoms): 88 to 150 s each on 8 vCPUs (AMD EPYC, Intel Xeon).", "PBEsol relaxation of whole layers from a shifted start, with no symmetry, in the DFT code, 4 runs (9 to 11 atoms): 35 to 51 s each on 8 vCPUs (AMD EPYC).", "rev-vdW-DF2 relaxation of a bulk metal in the DFT code, 2 runs (1 atoms): 6 to 7 s each on 8 vCPUs (AMD EPYC).", "rev-vdW-DF2 relaxation of a clean slab (8 atoms): 7 s on 16 vCPUs (AMD EPYC).", "rev-vdW-DF2 relaxation of whole layers, with the search for lower states, in the DFT code, 4 runs (9 to 11 atoms): 78 to 149 s each on 8 vCPUs (AMD EPYC).", "rev-vdW-DF2 relaxation of whole layers from a shifted start, with no symmetry, in the DFT code, 4 runs (9 to 11 atoms): 33 to 39 s each on 8 vCPUs (AMD EPYC).", "RPBE relaxation of a bulk metal in the DFT code, 2 runs (1 atoms): 6 to 9 s each on 8 vCPUs (AMD EPYC).", "RPBE relaxation of a clean slab (8 atoms): 6 s on 16 vCPUs (AMD EPYC).", "RPBE relaxation of whole layers, with the search for lower states, in the DFT code, 4 runs (9 to 11 atoms): 93 to 99 s each on 8 vCPUs (AMD EPYC).", "RPBE relaxation of whole layers from a shifted start, with no symmetry, in the DFT code, 4 runs (9 to 11 atoms): 34 to 63 s each on 8 vCPUs (AMD EPYC).", "r²SCAN+rVV10 single point of a clean slab, with the search for lower states, in the DFT code (8 atoms): 125 s on 16 vCPUs (AMD EPYC).", "r²SCAN+rVV10 states of a free atom in the DFT code (1 atoms): 332 s on 8 vCPUs (AMD EPYC).", "PBEsol single point of a clean slab, with the search for lower states, in the DFT code (8 atoms): 41 s on 16 vCPUs (AMD EPYC).", "PBEsol states of a free atom in the DFT code (1 atoms): 65 s on 8 vCPUs (AMD EPYC).", "rev-vdW-DF2 single point of a clean slab, with the search for lower states, in the DFT code (8 atoms): 41 s on 16 vCPUs (AMD EPYC).", "rev-vdW-DF2 states of a free atom in the DFT code (1 atoms): 147 s on 8 vCPUs (AMD EPYC).", "RPBE single point of a clean slab, with the search for lower states, in the DFT code (8 atoms): 38 s on 16 vCPUs (AMD EPYC).", "RPBE states of a free atom in the DFT code (1 atoms): 41 s on 8 vCPUs (AMD EPYC)."]}